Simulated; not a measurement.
{"series": "The 180° wall on (10-10), the zigzag inversion boundary IDB*, in AlN alloyed with Mg and Zr in the ratio 1:1, in arrangement 1", "what_changes": "the share of its Al that is replaced", "about": "These values are gathered from the members' own records, and the series may have further members that aren't given here. A pair of members is compared in the methods that have both. The methods disagree on it if two put it in opposite orders, each by more than any stated margin, and it's otherwise too close to tell if one is within that margin. Signs are counted likewise. A percentage is null where the mean size is within the margin. Agreement between methods doesn't show that they're right.", "quantities": [{"quantity": "the wall's energy, in mJ/m²", "methods_and_checks": ["Plane-wave PAW DFT at 0 K in the DFT code. The structures are r²SCAN+rVV10's, and the other methods are single points on those, scaled to their own lattices. No directly measured wall energy was found to check these against."], "members": [{"member": "7.4%", "r²SCAN+rVV10": 229.0, "r²SCAN": 218.0, "PBEsol": 223.0, "LDA": 235.0, "HSE06": 219.0}, {"member": "16.7%", "r²SCAN+rVV10": 210.0, "r²SCAN": 200.0, "PBEsol": 202.0, "LDA": 212.0, "HSE06": 198.0}, {"member": "25.9%", "r²SCAN+rVV10": 170.0, "r²SCAN": 161.0, "PBEsol": 161.0, "LDA": 170.0, "HSE06": 158.0}, {"member": "33.3%", "r²SCAN+rVV10": 171.0, "r²SCAN": 164.0, "PBEsol": 162.0, "LDA": 170.0, "HSE06": 159.0}, {"member": "42.6%", "r²SCAN+rVV10": 178.0, "r²SCAN": 171.0, "PBEsol": 166.0, "LDA": 174.0, "HSE06": 166.0}, {"member": "50.0%", "r²SCAN+rVV10": 149.0, "r²SCAN": 143.0, "PBEsol": 137.0, "LDA": 144.0, "HSE06": 138.0}], "agreement": {"margin": 10.0, "all methods": {"on_each_member's_sign": {"agree": 6, "disagree": 0}, "on_each_pair's_order": {"agree": 12, "disagree": 0, "too_close_to_tell": 3}}, "r²SCAN against r²SCAN+rVV10": {"on_each_member's_sign": {"agree": 6, "disagree": 0}, "on_each_pair's_order": {"agree": 12, "disagree": 0, "too_close_to_tell": 3}, "mean_difference": -8.33, "mean_absolute_difference_as_percent_of_the_mean_size": 4.5, "mean_absolute_difference_in_changes_between_members_as_percent_of_their_mean_size": 6.8}, "PBEsol against r²SCAN+rVV10": {"on_each_member's_sign": {"agree": 6, "disagree": 0}, "on_each_pair's_order": {"agree": 12, "disagree": 0, "too_close_to_tell": 3}, "mean_difference": -9.33, "mean_absolute_difference_as_percent_of_the_mean_size": 5.1, "mean_absolute_difference_in_changes_between_members_as_percent_of_their_mean_size": 8.0}, "LDA against r²SCAN+rVV10": {"on_each_member's_sign": {"agree": 6, "disagree": 0}, "on_each_pair's_order": {"agree": 12, "disagree": 0, "too_close_to_tell": 3}, "mean_difference": -0.333, "mean_absolute_difference_as_percent_of_the_mean_size": 1.6, "mean_absolute_difference_in_changes_between_members_as_percent_of_their_mean_size": 14.0}, "HSE06 against r²SCAN+rVV10": {"on_each_member's_sign": {"agree": 6, "disagree": 0}, "on_each_pair's_order": {"agree": 12, "disagree": 0, "too_close_to_tell": 3}, "mean_difference": -11.5, "mean_absolute_difference_as_percent_of_the_mean_size": 6.2, "mean_absolute_difference_in_changes_between_members_as_percent_of_their_mean_size": 2.5}}}, {"quantity": "the mean barrier to one step of the wall, in mJ/m²", "methods_and_checks": ["Plane-wave PAW DFT at 0 K in the DFT code. The structures are r²SCAN+rVV10's, and the other methods are single points on those, scaled to their own lattices. These barriers are for a periodic cell, and none has been checked against a measurement. In AlN eight defects' effects on one changed by 100% of their mean size, on average, in a cell of twice the area. The wall was held flat, so that all the rows of atoms in one plane reverse together. A wall that moves row by row meets lower barriers."], "members": [{"member": "7.4%", "r²SCAN+rVV10": 479.0, "r²SCAN": 478.0, "PBEsol": 439.0, "LDA": 462.0, "HSE06": 472.0}, {"member": "16.7%", "note": "Band 3 didn't fully converge, and the largest force at its top is 0.03 eV/Å.", "r²SCAN+rVV10": 354.0, "r²SCAN": 352.0, "PBEsol": 323.0, "LDA": 339.0, "HSE06": 344.0}, {"member": "25.9%", "r²SCAN+rVV10": 339.0, "r²SCAN": 338.0, "PBEsol": 307.0, "LDA": 323.0, "HSE06": 331.0}, {"member": "33.3%", "r²SCAN+rVV10": 307.0, "r²SCAN": 307.0, "PBEsol": 278.0, "LDA": 290.0, "HSE06": 299.0}, {"member": "42.6%", "note": "Band 1 didn't fully converge, and the largest force at its top is 0.02 eV/Å.", "r²SCAN+rVV10": 230.0, "r²SCAN": 229.0, "PBEsol": 207.0, "LDA": 218.0, "HSE06": 223.0}, {"member": "50.0%", "r²SCAN+rVV10": 228.0, "r²SCAN": 227.0, "PBEsol": 201.0, "LDA": 213.0, "HSE06": 219.0}], "agreement": {"margin": 10.0, "all methods": {"on_each_member's_sign": {"agree": 6, "disagree": 0}, "on_each_pair's_order": {"agree": 14, "disagree": 0, "too_close_to_tell": 1}}, "r²SCAN against r²SCAN+rVV10": {"on_each_member's_sign": {"agree": 6, "disagree": 0}, "on_each_pair's_order": {"agree": 14, "disagree": 0, "too_close_to_tell": 1}, "mean_difference": -1.0, "mean_absolute_difference_as_percent_of_the_mean_size": 0.3, "mean_absolute_difference_in_changes_between_members_as_percent_of_their_mean_size": 0.6}, "PBEsol against r²SCAN+rVV10": {"on_each_member's_sign": {"agree": 6, "disagree": 0}, "on_each_pair's_order": {"agree": 14, "disagree": 0, "too_close_to_tell": 1}, "mean_difference": -30.3, "mean_absolute_difference_as_percent_of_the_mean_size": 9.4, "mean_absolute_difference_in_changes_between_members_as_percent_of_their_mean_size": 6.1}, "LDA against r²SCAN+rVV10": {"on_each_member's_sign": {"agree": 6, "disagree": 0}, "on_each_pair's_order": {"agree": 14, "disagree": 0, "too_close_to_tell": 1}, "mean_difference": -15.3, "mean_absolute_difference_as_percent_of_the_mean_size": 4.7, "mean_absolute_difference_in_changes_between_members_as_percent_of_their_mean_size": 1.9}, "HSE06 against r²SCAN+rVV10": {"on_each_member's_sign": {"agree": 6, "disagree": 0}, "on_each_pair's_order": {"agree": 14, "disagree": 0, "too_close_to_tell": 1}, "mean_difference": -8.17, "mean_absolute_difference_as_percent_of_the_mean_size": 2.5, "mean_absolute_difference_in_changes_between_members_as_percent_of_their_mean_size": 1.3}}}]}